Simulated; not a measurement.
{"formula": "Zr5Ge3O", "space_group": "P6_3/mcm", "property": "Bader charges", "method": {"name": "r²SCAN, with Bader's analysis of the density", "program": "our DFT code", "known_error": "In our tests on over 100 crystals, our DFT code's and VASP's mean charges of an element differed by 0.01 e in the median, and by about 0.3 e at most, in perchlorates, where our DFT code's match a calculation with all the electrons."}, "notes": ["Sites are numbered by element in the order of the structure's list, and are given only where an element's atoms differ by 0.05 e or more.", "A Bader charge is not an oxidation state: in a salt it's usually smaller, and in an alloy it also counts how the atoms share the space.", "Our own script averages the atoms' charges, and gives any maximum of the density on a bond between two like atoms of a non-metal or metalloid to those atoms.", "Electrons between the atoms, as in an electride, count as an atom's unless the density has a maximum there."], "structure": {"cell": {"a": 8.005, "c": 5.614}, "sites": [["Zr", "4d", "1/3", "2/3", 0], ["Zr", "6g", 0.2414, 0, 0.25], ["Ge", "6g", 0.6002, 0, 0.25], ["O", "2b", 0, 0, 0]], "relaxed_in": "r²SCAN", "starting_structure": "a guess, made by putting other elements into a known structure and scaling its cell"}, "values": {"mean_charges_e": {"Zr": 1.35, "Ge": -1.76, "O": -1.45}, "charges_of_unlike_sites_e": {"Zr1": 1.14, "Zr2": 1.48}, "mean_basin_volumes_Å3": {"Zr": 14.8, "Ge": 23.4, "O": 11.4}}, "ground_state": {"method": "r²SCAN", "program": "our DFT code", "energy_above_hull_meV_per_atom": 0, "magnetic_order": "none"}, "run_times": {"this_property": ["Our DFT code, r²SCAN single point with Bader charges (18 atoms, 324 k-points): 56 s on 4 vCPUs (AMD EPYC)."]}}